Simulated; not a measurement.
{"reaction": "Si(OCH3)3(CH2CH2CH3) + Si(OH)3(Si(OH)3) → Si(OCH3)2(Si(OH)3)(CH2CH2CH3) + Si(OH)3(OCH3)", "site": "Si(OH)3(Si(OH)3) stands for an oxygen vacancy, which is an Si–Si bond. The surface is silica.", "what": "Exchange. It breaks Si–O and Si–Si, and makes Si–Si and Si–O.", "about": "In area-selective deposition, unwanted growth often starts at a few sites or flaws of the surface that should stay bare. This is one first reaction at such a site, of a precursor, a fragment of one, an inhibitor, a co-reactant or a by-product. The second reactant is a small molecule that stands for one site of a surface, and its other groups only cap the bonds that would go on into the solid. It's free in the gas, so it lacks the solid's stiffness, crowding and neighbouring sites, and a cap that bends round and binds can set a value or a trend. Each molecule is taken as a monomer, though some dimerise, as many of Al's do. The entropies and rates are those of two free molecules, so they don't give a chance of sticking to a surface. The reaction was listed by rule, so the same pair may react faster in another way, and its molecules may never have been made. A complex may be held by a cap, and needn't be the lowest. Formulas show which atoms were joined at the start, and no multiple bonds.", "method": {"program": "PySCF 2.15.1, in Gaussian basis sets with density fitting. Elements beyond Kr have scalar-relativistic core potentials, and lighter ones no relativity.", "search": "The learned potential OrbMol-v2 searched each molecule's shapes, conformers and spins. It sought the path from random guesses with the bonds half made, and by drawing the free molecules together, and followed each saddle down on both sides. Isomers of one complex are taken to interconvert freely.", "structures": "The lowest few forms of each molecule and the lowest path's saddles were relaxed in ωB97X-D3(BJ), in def2-TZVP with def2-SVP on C and H. So were that path's intermediates, and the reactants' complex and the deepest one where the potential binds them by over 34 kJ/mol, in one whole spin. That functional also gave the harmonic vibrations (by finite differences), the dipoles, the Mayer bond orders and the Hirshfeld charges, whose free atoms are spherical, spin-restricted Hartree–Fock ones.", "energies": "Single points on those structures in def2-TZVPD, with no counterpoise correction. ωB97M-V is the main method, and each molecule has the spin that is lowest in it. Open shells are unrestricted, and so is a singlet saddle, pair's complex or molecule with a partly filled d shell, where ωB97X-D3(BJ) finds that lower. Those states were tested for stability only in that functional, from which the others start. The d⁰ molecules of Cr, Ru and Os were tested too, unless a doubt says otherwise, but are taken as open shells only where all four functionals prefer that by 8 kJ/mol or more, since exact exchange favours it. Other singlet molecules are restricted and untested. r²SCAN has no exact exchange, and usually puts barriers too low. Spin–orbit coupling is left out, but for the levels of free O, OH and halogen atoms, which are from separate first-order PBE0 runs in our DFT code.", "thermal_terms": "Ideal gases at 1 bar, of rigid rotors with unscaled harmonic vibrations, each in one conformer. The entropy of modes under about 100 cm⁻¹ is damped by Grimme's formula. All the methods share these terms.", "rates": "Transition-state theory from the free reactants over each saddle, with Eckart's tunnelling. That is in series with their meeting, as hard spheres 5 Å across, and with the products' parting, by detailed balance with such a meeting (or for a single product, with its falling apart at kT/h). They're forward rates, in the limit of high pressure, with any complex in a steady state. An error of 10 kJ/mol changes one eightfold at 300 °C. The shared entropies' error can be tenfold too, and isn't in the spread."}, "known_errors": ["Against measurements on small molecules, ωB97M-V missed three of our five marks. Its reaction enthalpies are off by 7 kJ/mol on average (8%) in 27 cases with no transition metal, which passed, and by 20 (24%) in 14 with one, which missed. Its 16 rates of abstraction are off threefold on average, which passed. Its 12 other rates are off twentyfold, and their changes between like cases by 106%, which missed. The worst are its only two of transition metals: Ti(NMe2)4 with NH3 is ten million times too slow, for no known reason, and Fe(CO)4 with H2, which changes spin, 20,000 times too fast. Its 20 activation energies are off by 7 kJ/mol (42%), which missed. In that order CCSD(T), which lacks that Ti case, is off by 6%, 16%, elevenfold, eightfold and 21%. Four more cases have no calculated rate. Nearly all the rates are of silanes and germanes, and none is of Mo, W, Ru, Rh or Ir, nor of an exchange between centres, a silylation, an addition to an oxo or a transfer of O.", "In 47 random cases with a rate, most of them small, a separate search from other random starts gave one over ten times higher in 1 (2%), by 300,000 times, and over ten times lower in 2.", "DFT refines only the potential's lowest saddle for a stage, unless that fails. ", "No site's model was checked against a measurement on a surface. So a small difference between two sites may be chance."], "molecules": {"Si(OCH3)3(CH2CH2CH3)": {"spin": "singlet", "reacting_bonds": ["Si–O 1.64 Å, order 1.21"], "charges_e": ["Si +0.51"], "dipole_D": 1.36, "symmetry_number": 1}, "Si(OH)3(Si(OH)3)": {"spin": "singlet", "reacting_bonds": ["Si–Si 2.32 Å, order 0.88"], "charges_e": ["Si +0.42"], "dipole_D": 0.12, "symmetry_number": 2}, "Si(OCH3)2(Si(OH)3)(CH2CH2CH3)": {"spin": "singlet", "reacting_bonds": ["Si–Si 2.33 Å, order 0.90"], "charges_e": ["Si +0.37"], "dipole_D": 1.68, "symmetry_number": 1}, "Si(OH)3(OCH3)": {"spin": "singlet", "reacting_bonds": ["Si–O 1.63 Å, order 1.20"], "charges_e": ["Si +0.56"], "dipole_D": 0.38, "symmetry_number": 1}}, "reaction_enthalpy_at_298_K_kJ_mol": {"ωB97M-V": -1.3, "PW6B95-D3(BJ)": -1.6, "PBE0-D3(BJ)": -2.2, "r²SCAN-D4": -1.2, "range": "1.0 kJ/mol, of values near zero", "signs": "too near zero to tell"}, "of_which_zero_point_kJ_mol": 0.4, "reaction_entropy_at_298_K_J_mol_K": 1.0, "ωB97M-V_reaction_free_energy_at_1_bar_kJ_mol": {"100 °C": -1.8, "200 °C": -2.0, "300 °C": -2.1, "400 °C": -2.4}, "paths": [{"whole_spin": "singlet", "tries": 248, "path": "The lowest found. A lower one may exist.", "stages": [{"saddle_between": "the reactants' complex and the products' complex, by descents in DFT", "imaginary_mode_cm-1": "141i", "enthalpy_over_the_free_reactants_at_298_K_kJ_mol": {"ωB97M-V": 112.4, "PW6B95-D3(BJ)": 109.0, "PBE0-D3(BJ)": 116.8, "r²SCAN-D4": 113.8, "range": "7.8 kJ/mol, 7% of their mean size", "signs": "agree"}, "of_which_zero_point_kJ_mol": 15.4, "entropy_at_298_K_J_mol_K": -260.1, "parting": ["Si–O 1.75 Å, order 0.77", "Si–Si 2.80 Å, order 0.47"], "forming": ["Si–Si 2.78 Å, order 0.49", "Si–O 1.78 Å, order 0.68"], "other_bonds_between_the_two": ["Si–Si 3.00 Å, order 0.14"], "charge_on_the_first_reactants_atoms_e": 0.22, "structure_Å": "C 0.00 0.00 0.00; H 0.93 -0.54 -0.23; H -0.83 -0.58 -0.44; H -0.14 -0.01 1.09; C 0.04 1.42 -0.55; H -0.89 1.96 -0.30; H 0.85 1.98 -0.06; C 0.27 1.46 -2.07; H 0.35 2.51 -2.42; H 1.23 0.99 -2.32; Si -1.13 0.77 -3.08; O -1.43 -0.87 -3.13; C -2.40 -1.39 -4.03; H -2.46 -2.48 -3.88; H -3.39 -0.96 -3.83; H -2.11 -1.20 -5.08; O -2.49 1.34 -2.31; C -3.27 0.69 -1.33; H -4.33 0.93 -1.50; H -3.15 -0.41 -1.37; H -3.00 1.03 -0.32; O -1.53 1.63 -4.56; C -2.85 2.19 -4.85; H -2.96 2.22 -5.93; H -2.91 3.20 -4.42; H -3.60 1.54 -4.39; O 0.47 -1.42 -5.81; H 1.01 -2.20 -5.94; Si 0.92 -0.39 -4.55; O 1.31 -1.41 -3.27; H 0.52 -1.77 -2.85; O 2.48 0.18 -4.87; H 3.19 -0.31 -4.44; Si -0.18 1.92 -5.68; O -0.32 0.93 -6.97; H -0.06 0.00 -6.86; O -0.88 3.32 -6.24; H -0.22 3.97 -6.51; O 1.24 2.56 -5.17; H 1.94 1.92 -4.97"}], "lowest_complexes_found": [{"what": "the products' complex", "enthalpy_over_the_free_reactants_at_298_K_kJ_mol": {"ωB97M-V": -69.7, "PW6B95-D3(BJ)": -64.2, "PBE0-D3(BJ)": -74.5, "r²SCAN-D4": -75.1, "range": "10.9 kJ/mol, 15% of their mean size", "signs": "agree"}, "entropy_at_298_K_J_mol_K": -211.0, "parting": ["Si–O 4.38 Å, order 0.00", "Si–Si 4.12 Å, order 0.00"], "forming": ["Si–Si 2.34 Å, order 0.88", "Si–O 1.64 Å, order 1.08"], "charge_on_the_first_reactants_atoms_e": 0.05}, {"what": "the reactants' complex", "enthalpy_over_the_free_reactants_at_298_K_kJ_mol": {"ωB97M-V": -51.5, "PW6B95-D3(BJ)": -49.8, "PBE0-D3(BJ)": -53.5, "r²SCAN-D4": -53.3, "range": "3.7 kJ/mol, 7% of their mean size", "signs": "agree"}, "entropy_at_298_K_J_mol_K": -201.4, "parting": ["Si–O 1.65 Å, order 1.11", "Si–Si 2.33 Å, order 0.88"], "forming": ["Si–Si 4.19 Å, order 0.00", "Si–O 3.73 Å, order 0.00"], "charge_on_the_first_reactants_atoms_e": 0.18}]}], "rates": {"°C": [100, 200, 300, 400], "log10_rate_constant_cm3_per_molecule_and_s": {"ωB97M-V": [-35.6, -32.1, -29.7, -28.0], "PW6B95-D3(BJ)": [-35.2, -31.7, -29.4, -27.7], "PBE0-D3(BJ)": [-36.3, -32.5, -30.1, -28.3], "r²SCAN-D4": [-35.8, -32.2, -29.8, -28.1], "range": [1.1, 0.8, 0.7, 0.6]}, "ωB97M-V_log10_chance_per_collision": [-26.0, -22.5, -20.2, -18.5], "ωB97M-V_limited_at_300_°C_by": "a saddle", "ωB97M-V_tunnelling_factor_at_the_highest_saddle": [1.0, 1.0, 1.0, 1.0]}, "run_times": ["search over shapes, conformers and spins, with the learned potential OrbMol-v2, 2 runs (26 to 28 atoms): 118 to 130 s each on 16 vCPUs (AMD EPYC).", "ωB97X-D3(BJ) relaxations and vibrations, and single points in four functionals, in PySCF, 3 runs (12 to 26 atoms): 394 to 1,726 s each on 8 vCPUs (AMD EPYC).", "search over shapes, conformers and spins, with the learned potential OrbMol-v2, 2 runs (12 to 14 atoms): 32 to 56 s each on 4 vCPUs (AMD EPYC).", "ωB97X-D3(BJ) relaxations and vibrations, and single points in four functionals, in PySCF (28 atoms): 3,387 s on 16 vCPUs (AMD EPYC).", "search for a reaction's path, with the learned potential OrbMol-v2, 2 runs (40 atoms): 2,770 to 3,505 s each on 16 vCPUs (AMD EPYC).", "ωB97X-D3(BJ) saddle search and vibrations, and single points in four functionals, in PySCF (40 atoms): 23,513 s on 32 vCPUs (AMD EPYC).", "ωB97X-D3(BJ) relaxation of a complex, its vibrations, and single points in four functionals, in PySCF, 2 runs (40 atoms): 12,742 to 12,916 s each on 32 vCPUs (AMD EPYC, Intel Xeon)."]}